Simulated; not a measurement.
{"series": "Adsorption of ClF3 on metals with adsorbed O", "what_changes": "the metal, with its usual cover of O", "about": "These values are gathered from the members' own records, and the series may have further members that aren't given here. A pair of members is compared in the methods that have both. The methods disagree on it if two put it in opposite orders, each by more than any stated margin, and it's otherwise too close to tell if one is within that margin. Signs are counted likewise. A percentage is null where the mean size is within the margin. Agreement between methods doesn't show that they're right.", "quantities": [{"quantity": "adsorption energy, in eV", "methods_and_checks": ["Plane-wave PAW DFT, with one adsorbate in a periodic slab's cell. A learned potential proposed the poses, r²SCAN+rVV10 relaxed the best, and the other functionals took its lowest structure, which they relaxed again on metals and left as it was elsewhere, so another form may be lower in them. Each value is for the lowest structure found in which the adsorbate stays whole, counted from the clean slab and the free adsorbate, and is negative for binding. A member that reacted in every start, or in effect in its lowest structure, is missing. Reactions weren't searched for and no barrier was calculated, so a member with no remark on a lower product may be only metastable too. Members can also differ in their cell, as each one's coverage shows, and unlike surfaces in their slab's thickness and in how fully they're ended."], "members": [{"member": "Ru(0001), with a quarter layer of O in hcp hollows (2×2)", "note": "1.0 per nm²; F bonded to the surface's Ru at 2.05 Å, with 1 Cl–F bond much stretched; the search also met a lower product of a reaction, at -9.67 eV in r²SCAN+rVV10; its class is unchecked against measurements; its own record has a doubt", "r²SCAN+rVV10": -1.16}, {"member": "Ir(111), with a quarter layer of O in fcc hollows (2×2)", "note": "1.0 per nm²; F bonded to the surface's Ir at 2.06 Å, with 1 Cl–F bond much stretched; the search also met a lower product of a reaction, at -7.30 eV in r²SCAN+rVV10; its class is unchecked against measurements; its own record has a doubt", "r²SCAN+rVV10": -0.95, "rev-vdW-DF2": -0.83}]}]}